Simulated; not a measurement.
{"title": "Diffusion of Os through CsCl-type RuSi, as an interstitial", "series": ["Guests in CsCl-type RuSi, between the sites", "Os in silicides, between the sites"], "method": "Plane-wave PAW DFT in our DFT code, in a neutral periodic cell of the ideal crystal, of fixed size, at 0 K, with no zero-point energy or spin–orbit coupling. The learned potential PET-OMat-S 1.0 proposed starting structures, and gives none of the values. r²SCAN relaxed them with quicker settings: a 2×2×2 k-mesh, a smearing of 0.2 eV, coarser grids, larger cores for a host's late metals, and plane waves that fade out around 390 eV. r²SCAN's energies are single points at those structures, on a 6×6×6 mesh (interpolated from a coarser one) with that cutoff at 570 eV and a search for lower electronic and magnetic states, and are extrapolated from a smearing of 0.1 eV to none. PBEsol, RPBE and optB86b-vdW gave single points on the coarse mesh, with spin only where r²SCAN has moments and with those structures stretched to each one's own lattice, and take r²SCAN's correction for the mesh.", "search": "The potential found 18 forms and tried 92 paths between them. r²SCAN then made 18 relaxations, screened the saddles that could matter by single points, and made 10 climbing-image elastic bands, from bent starts. No saddle's vibrations were calculated. The search lets the guest push out a host atom that stays near, but adds no other defect to the ideal crystal. This is diffusion through the perfect lattice, while in a real film grain boundaries are often much faster.", "definitions": "The migration barrier is the highest saddle of the lowest path found on which the guest can travel without end, over the defect's lowest form. The highest saddle over the guest's own element is the solution energy plus the barrier. The guest comes from hexagonal close-packed Os. A relaxation volume is by how much the defect would swell a free crystal, and directions are on the conventional cell's three axes.", "known_errors": "Interstitials' barriers in compounds haven't been checked against measurements. In tests, a final mesh 1.6 times as dense moved 9 barriers by 0.01 eV on average (0.4% of their size, and 0.03 eV at most), and 21 vacancies' formation energies by 0.03 eV on average (1.4% of their size, and 0.13 eV at most). Cells of twice the size moved 14 barriers by 0.09 eV on average (3.0% of their size, and 0.39 eV at most), and 12 vacancies' formation energies by 0.07 eV on average (2.3% of their size, and 0.29 eV at most). VASP in our DFT code's place moved 7 barriers by 0.01 eV on average (0.3% of their size, and 0.02 eV at most), and 4 vacancies' formation energies by 0.01 eV on average (0.3% of their size, and 0.02 eV at most). The search can miss a lower path or form. Of 53 routes that a test searched again, twice as hard and with other potentials, 4 ended with a saddle or a resting form over 0.1 eV lower, and 2 with one that much higher, by up to 23% of the barrier. ", "host": {"name": "CsCl-type RuSi", "structure": "CsCl type", "space_group": "Pm-3m (221)", "r²SCAN lattice constants, Å": [2.914, 2.914, 2.914], "r²SCAN bulk modulus, GPa": 279, "supercell": "108 sites, at least 12.36 Å from their images", "formation energy, eV per atom": {"r²SCAN": -0.65, "PBEsol": -0.71, "RPBE": -0.6, "optB86b-vdW": -0.59}, "r²SCAN mean Bader charges, e": {"Ru": -0.78, "Si": 0.78}, "r²SCAN chemical potentials, in eV from the pure elements'": {"Si-rich": {"Ru": -1.3, "Si": 0.0}}}, "values": {"migration barrier, eV": {"r²SCAN": 1.0, "PBEsol": 0.92, "RPBE": 0.78, "optB86b-vdW": 0.81}, "solution energy, eV": {"r²SCAN": 7.89, "PBEsol": 7.91, "RPBE": 7.25, "optB86b-vdW": 7.44}, "highest saddle over the guest's own element, eV": {"r²SCAN": 8.88, "PBEsol": 8.83, "RPBE": 8.03, "optB86b-vdW": 8.25}, "directions": "That barrier is for travel in all three dimensions.", "with the guest never resting on a host atom's site": {"lowest such form over the lowest of all, eV": {"r²SCAN": 0.32, "PBEsol": 0.29, "RPBE": 0.21, "optB86b-vdW": 0.23}, "migration barrier from that form, eV": {"r²SCAN": 0.67, "PBEsol": 0.64, "RPBE": 0.57, "optB86b-vdW": 0.58}}, "agreement": "r²SCAN, PBEsol, RPBE and optB86b-vdW put the migration barrier from 0.78 to 1.00 eV, a spread of 22% of r²SCAN's value."}, "rates": {"about": "Each is log₁₀ of a rate in s⁻¹, as ν exp(−E/kT) with that functional's energy. ν is 4.5 THz, the frequency in a sine-shaped well of the limiting hop's r²SCAN height, length and mass. That leaves out the entropy and the number of equivalent hops, which can add two or more decades, and an error of 0.1 eV is 0.75 decades at 400 °C.", "one interstitial's passages over the highest saddle": {"100 °C": {"r²SCAN": -0.8, "PBEsol": 0.2, "RPBE": 2.1, "optB86b-vdW": 1.7}, "400 °C": {"r²SCAN": 5.2, "PBEsol": 5.8, "RPBE": 6.8, "optB86b-vdW": 6.6}, "800 °C": {"r²SCAN": 8.0, "PBEsol": 8.3, "RPBE": 9.0, "optB86b-vdW": 8.8}}}, "the lowest form, in r²SCAN": {"form": "The guest is on a site of Ru, 0.05 Å from its centre. Empty or shared site: Ru (4.1 Å from the guest). An atom of Ru (3.0 Å from the guest) lies off the sites, 2.17 Å from an atom of Si. An atom of Ru (5.2 Å from the guest) lies off the sites, 2.17 Å from an atom of Si.", "guest's nearest atoms' distances, Å": {"Si": [2.55, 2.55, 2.56, 2.56, 2.56, 2.56, 2.59, 2.59], "Ru": [2.93, 2.93, 2.96, 2.97, 2.97, 2.99, 2.99]}, "guest's Bader volume, Å³": 17.2, "guest's moment, μB": 0.0, "relaxation volume, Å³": 28.0, "atoms around the guest (x y z from it, Å)": "Si -1.43 -1.49 -1.49; Si 1.43 -1.49 -1.49; Si -1.46 -1.53 1.44; Si 1.46 -1.53 1.44; Si -1.46 1.44 -1.53; Si 1.46 1.44 -1.53; Si -1.84 1.29 1.28; Si 1.84 1.29 1.28; Ru 0.00 -2.93 -0.06; Ru 0.00 -0.05 -2.93; Ru 0.00 2.09 2.10; Ru -2.97 -0.09 -0.10; Ru 2.97 -0.09 -0.10; Ru 0.00 2.98 -0.26; Ru 0.00 -0.27 2.98"}, "the highest saddle, in r²SCAN": {"on a hop in which": "the guest moves 0.96 Å", "guest's nearest atoms' distances, Å": {"Si": [2.16, 2.35, 2.41], "Ru": [2.27, 2.3, 2.76, 2.8]}, "guest's Bader charge, e": -1.44, "guest's Bader volume, Å³": 17.0, "guest's moment, μB": 0.0, "relaxation volume, Å³": 30.6, "atoms around the guest (x y z from it, Å)": "Si 1.59 -0.10 1.47; Ru -0.75 1.90 -0.99; Ru -0.77 -2.00 -0.84; Si -2.22 -0.09 0.78; Si 0.84 -0.07 -2.26; Ru -0.56 1.44 2.29; Ru 2.30 1.45 -0.65; Ru -0.56 -1.60 2.25; Ru 2.27 -1.58 -0.63; Si -2.00 -0.08 -2.09; Si 0.81 2.94 0.76; Si 0.83 -3.11 0.77"}, "path": {"about": "Energies here are r²SCAN's with the quicker settings, over form A, which is the lowest with the final ones. These hops can be repeated without end, and each round advances the guest by 1.68 Å along [1 -1 1] on average.", "forms": {"A": {"energy, eV": 0.0, "form": "The guest is on a site of Ru, 0.05 Å from its centre. Empty or shared site: Ru (4.1 Å from the guest). An atom of Ru (3.0 Å from the guest) lies off the sites, 2.17 Å from an atom of Si. An atom of Ru (5.2 Å from the guest) lies off the sites, 2.17 Å from an atom of Si."}, "B": {"energy, eV": 0.81, "form": "The guest is on a site of Ru, 0.09 Å from its centre. Empty or shared site: Si (2.5 Å from the guest). An atom of Si (2.7 Å from the guest) lies off the sites, 2.12 Å from an atom of Ru. An atom of Ru (2.8 Å from the guest) lies off the sites, 2.12 Å from an atom of Si."}, "C": {"energy, eV": 0.03, "form": "The guest is on a site of Ru, 0.24 Å from its centre. Empty or shared site: Ru (3.1 Å from the guest). An atom of Ru (2.5 Å from the guest) lies off the sites, 2.17 Å from an atom of Si. An atom of Ru (4.0 Å from the guest) lies off the sites, 2.17 Å from an atom of Si."}, "D": {"energy, eV": 0.87, "form": "The guest is on a site of Ru, 0.49 Å from its centre. Empty or shared site: Si (3.0 Å from the guest). An atom of Ru (2.3 Å from the guest) lies off the sites, 2.12 Å from an atom of Si. An atom of Si (3.8 Å from the guest) lies off the sites, 2.12 Å from an atom of Ru."}, "E": {"energy, eV": 0.41, "form": "The guest lies off the sites, 1.08 Å from the nearest. Empty or shared site: Ru (1.1 Å from the guest). An atom of Ru (2.2 Å from the guest) lies off the sites, 2.16 Å from an atom of Si."}, "F": {"energy, eV": 1.06, "form": "The guest lies off the sites, 1.12 Å from the nearest. Empty or shared site: Si (1.1 Å from the guest). An atom of Si lies off the sites, 2.16 Å from the guest."}}, "hops": [{"from": "A", "to": "B", "in which": "an atom of Ru moves 0.93 Å", "top, eV": 0.84}, {"from": "B", "to": "C", "in which": "an atom of Ru moves 0.95 Å", "top, eV": 0.87}, {"from": "C", "to": "D", "in which": "an atom of Ru moves 0.93 Å", "top, eV": 0.82}, {"from": "D", "to": "E", "in which": "an atom of Ru moves 0.98 Å", "top, eV": 1.07}, {"from": "E", "to": "F", "in which": "the guest moves 0.96 Å", "top, eV": 1.07}, {"from": "F", "to": "E", "in which": "the guest moves 0.96 Å", "top, eV": 1.07}, {"from": "E", "to": "D", "in which": "an atom of Ru moves 0.98 Å", "top, eV": 1.07}, {"from": "D", "to": "C", "in which": "an atom of Ru moves 0.93 Å", "top, eV": 0.82}, {"from": "C", "to": "B", "in which": "an atom of Ru moves 0.95 Å", "top, eV": 0.87}, {"from": "B", "to": "A", "in which": "an atom of Ru moves 0.93 Å", "top, eV": 0.84}]}, "run_times": ["r²SCAN relaxation of the perfect supercell, in our DFT code (108 atoms): 90 s on 16 vCPUs (Intel Xeon).", "r²SCAN single points at the full cutoff, on the fine mesh with a search for lower electronic states, and on the coarse mesh, in our DFT code, 8 runs (108 to 109 atoms): 50 to 57 s each on one H100.", "single points in PBEsol, RPBE, optB86b-vdW, in our DFT code, 2 runs (108 to 109 atoms): 10 to 35 s each on one H100.", "relaxations of a reference crystal or molecule in each functional, in our DFT code, 8 runs (2 to 8 atoms): 6 to 31 s each on 8 vCPUs (AMD EPYC, AMD EPYC 9755).", "a search for forms and paths with the learned potential PET-OMat-S 1.0, which only proposes structures (109 atoms): 869 s on 8 vCPUs (Intel Xeon).", "a stretch of the search for the lowest path, which is many r²SCAN relaxations and elastic bands, in our DFT code (109 atoms): 215 s on one H100."]}